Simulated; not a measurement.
{"material": "R-3m Bi₂Te₂S(0001) on F-43m GaP(110)", "family": "junctions of semiconductors and insulators", "design": {"substrate": "GaP", "film": "Bi2Te2S", "fit": 1}, "method": "One abrupt interface between two stoichiometric slabs in vacuum, at 0 K, with the film strained to the substrate. Indices are on the axes of each space group's standard setting. Each crystal was relaxed beforehand in r²SCAN+rVV10 in VASP. The learned potential PET-MAD ranked its faces and endings, and with D3 chose the arrangement, and but for magnetic metals and some other magnets set the film's thinning and inner displacements and each slab's far face, which DFT holds as they are. r²SCAN+rVV10 in our DFT code (PAW, 480 eV, dipole correction) relaxed up to 6 Å on each side of the interface, and the same atoms of each slab alone, for up to three pairs of endings. The values are those of the pair with the highest work of separation less the cost of its two cuts, which is the potential's less what the bare slabs gain in DFT. Band edges are those of the unstrained bulk crystals in HSE06, plus any spin–orbit shift, lined up by the atoms' potentials in each slab's middle, and followed to the interface along any field there. The spin–orbit shifts of Bi₂Te₂S are HSE06's own, on that build. They're how far the whole zone's edges move, against the mean potential, when the coupling is turned on. The spin–orbit shifts of GaP are from r²SCAN in VASP.", "check_against_measurements": {"summary": "The valence offsets were compared with published measurements on 103 pairs, whatever face was measured, and the conduction offsets on 40, many of them derived from measured gaps. They were 0.91 and 0.93 eV off (root mean square). Half of the valence offsets were within 0.38 eV, but 19 missed by over 1 eV, and the worst by 3.9 eV. Sorted afterwards, those with a face that is said to be made neutral by a partly filled plane, or with a warning of a field, did no better than predicting no change, and those with a gap of over 6 eV were about 1.2 eV off. The work and the dipole are unchecked. About a fifth of the library was added after this comparison: most of its magnets, ordered alloys and semimetals, every crystal of over 24 atoms, and those with Pr, Nd or a noble gas.", "properties": {"valence offset": {"bar": "missed, with a mean error in a change of 0.92 eV, against a bar of 0.35 and 1.76 for predicting no change", "least_change_taken_as_resolved": "0.95 eV"}, "conduction offset": {"bar": "missed, with a mean error in a change of 0.70 eV, against a bar of 0.35 and 1.42 for predicting no change", "least_change_taken_as_resolved": "0.95 eV"}}}, "known_limit": "Our DFT code often warns that a k-mesh, which is shifted off Γ, lacks the crystal's symmetry. For 107 bulk crystals with that warning, the HSE06 gaps were within 0.1 eV of VASP's. Its effect on the slabs is untested.", "warnings": ["Nothing tests how far the two crystals would react in time, or whether this interface could be grown. Other faces, endings or oxygen contents can give very different values."], "caution": "Some of these results are doubtful; see the notes after them.", "substrate": {"formula": "GaP", "space_group": "F-43m", "lattice_lengths_A": [5.434, 5.434, 5.434], "face": "(110)", "cells_in_the_ending": 1, "outer_planes_before_relaxing": "GaP, GaP at 1.9 Å", "on_the_relaxed_bare_face": "each element's outermost atom lies at a depth of 0.0 Å for P and 0.6 Å for Ga", "hse06_gap_eV": 2.21, "r2scan_rvv10_gap_without_spin_orbit_coupling_eV": 1.79, "spin_orbit_coupling_included": true, "bare_ionisation_energy_eV": 5.75, "bare_electron_affinity_eV": 3.54}, "film": {"formula": "Bi2Te2S", "space_group": "R-3m", "lattice_lengths_A": [4.259, 4.259, 30.581], "face": "(0001)", "cells_in_the_ending": 1, "outer_planes_before_relaxing": "Te, Bi at 1.8 Å", "on_the_relaxed_bare_face": "each element's outermost atom lies at a depth of 0.0 Å for Te, 1.7 Å for Bi and 3.4 Å for S", "note": "The lattice lengths are the unstrained crystal's, and the bare levels the strained film's.", "hse06_gap_eV": 0.14, "r2scan_rvv10_gap_without_spin_orbit_coupling_eV": 0.61, "spin_orbit_coupling_included": true, "bare_ionisation_energy_eV": 5.42, "bare_electron_affinity_eV": 5.28}, "fit": "5 cells of Bi₂Te₂S(0001) on 4 of GaP(110), with [10-10] along [1-10], in 83.5 Å² and 155 atoms; the film is strained by +4.2% and +2.1% in the plane and −4.4% along its normal", "values": {"valence_offset_eV": 0.01, "conduction_offset_eV": -2.06, "work_of_separation_J_per_m2": 0.28, "shortest_distance_across_A": 3.24, "interface_dipole_eV": -0.33, "alignment": "between types I and II, as the two valence edges are nearly level"}, "standard_errors": {}, "definitions": {"valence_offset_eV": "The film's valence edge less the substrate's.", "conduction_offset_eV": "The film's conduction edge less the substrate's.", "work_of_separation_J_per_m2": "The energy to part the interface into two relaxed slabs, with the film still strained.", "shortest_distance_across_A": "The shortest distance between an atom of the substrate and one of the film.", "interface_dipole_eV": "How far joining raises the film's levels against the substrate's, from where a common vacuum level puts them."}, "search": ["the learned potential PET-MAD, with D3's dispersion, relaxed 32 placings, and has a work of separation of 0.29 J/m² for this one", "GaP ends, before relaxing and in one cell of its face, in GaP, GaP at 1.9 Å", "Bi₂Te₂S ends, before relaxing and in one cell of its face, in Te, Bi at 1.8 Å"], "other_endings": [], "bonding": "shortest distance across 3.24 Å (Te–Ga, the film's atom first); contacts within 1.17 times their covalent radii and 0.7 Å of both atoms' shortest: none", "structure": {"cell_A": [[-7.685, 0.0, 0.0], [-3.843, -10.869, 0.0], [0.0, 0.0, 60.48]], "symbols": "Ga P Ga P Ga P Ga P Ga P Ga P Ga P Ga P Ga P Ga P Ga P Ga P Ga P Ga P Ga P Ga P Ga P Ga P Ga P Ga P Ga P Ga P Ga P Ga P Ga P Ga P Ga P Ga P Ga P Ga P Ga P Ga P Ga P Ga P Ga P Ga P Ga P Ga P Ga P Ga P Te Bi S Bi Te Te Bi S Bi Te Te Bi S Bi Te Te Bi S Bi Te Te Bi S Bi Te Te Bi S Bi Te Te Bi S Bi Te Te Bi S Bi Te Te Bi S Bi Te Te Bi S Bi Te Te Bi S Bi Te Te Bi S Bi Te Te Bi S Bi Te Te Bi S Bi Te Te Bi S Bi Te", "substrate_atoms": 80, "positions_from_the_learned_potential_A": [[-5.77, -3.1, 7.54], [-7.69, -4.23, 6.94], [-7.69, -5.43, 8.99], [-5.77, -1.36, 9.08], [-5.76, -2.73, 11.01], [-7.69, -4.1, 10.97], [-7.69, -5.43, 12.91], [-5.76, -1.36, 12.91], [-5.76, -2.72, 14.83], [-7.69, -4.08, 14.83], [-7.69, -5.43, 16.75], [-5.76, -1.36, 16.75], [-5.76, -2.72, 18.67], [-7.69, -4.08, 18.67], [-7.69, -5.44, 20.57], [-5.77, -1.37, 20.59], [-5.77, -2.71, 22.55], [-7.69, -4.07, 22.5], [-7.68, -5.75, 24.09], [-5.76, -1.5, 24.57], [-1.93, -3.1, 7.54], [-3.85, -4.23, 6.94], [-3.84, -5.43, 8.99], [-1.92, -1.36, 9.08], [-1.92, -2.73, 11.01], [-3.84, -4.1, 10.97], [-3.84, -5.43, 12.91], [-1.92, -1.36, 12.91], [-1.92, -2.72, 14.83], [-3.84, -4.08, 14.83], [-3.84, -5.43, 16.75], [-1.92, -1.36, 16.75], [-1.92, -2.72, 18.67], [-3.84, -4.08, 18.67], [-3.84, -5.43, 20.59], [-1.92, -1.38, 20.6], [-1.92, -2.71, 22.56], [-3.85, -4.08, 22.53], [-3.85, -5.77, 24.14], [-1.93, -1.5, 24.58], [-5.77, -8.53, 7.54], [-7.69, -9.67, 6.94], [-7.69, -10.87, 8.99], [-5.77, -6.79, 9.08], [-5.76, -8.17, 11.01], [-7.69, -9.53, 10.97], [-3.84, 0.0, 12.91], [-5.76, -6.79, 12.91], [-5.76, -8.15, 14.83], [-7.69, -9.51, 14.83], [-3.84, 0.0, 16.75], [-5.76, -6.79, 16.75], [-5.76, -8.15, 18.67], [-7.69, -9.51, 18.67], [-3.84, -0.02, 20.56], [-5.76, -6.8, 20.59], [-5.77, -8.15, 22.54], [-7.69, -9.5, 22.47], [-3.84, -0.35, 24.01], [-5.78, -6.96, 24.58], [-9.61, -8.53, 7.54], [-3.85, -9.67, 6.94], [-3.84, -10.87, 8.99], [-9.61, -6.79, 9.08], [-9.61, -8.17, 11.01], [-3.84, -9.53, 10.97], [0.0, 0.0, 12.91], [-9.61, -6.79, 12.91], [-9.61, -8.15, 14.83], [-3.84, -9.51, 14.83], [0.0, 0.0, 16.75], [-9.61, -6.79, 16.75], [-9.61, -8.15, 18.67], [-3.84, -9.51, 18.67], [-7.69, -0.0, 20.6], [-9.61, -6.8, 20.59], [-9.6, -8.14, 22.55], [-3.84, -9.5, 22.53], [-7.69, -0.26, 24.2], [-9.59, -6.95, 24.58], [-5.12, -8.13, 53.54], [-10.27, -8.13, 51.83], [-3.86, -5.96, 50.14], [-5.16, -8.13, 48.48], [-10.3, -8.13, 46.78], [-3.87, -5.96, 43.78], [-9.02, -5.96, 42.07], [-10.29, -8.13, 40.4], [-3.88, -5.96, 38.73], [-9.02, -5.96, 37.03], [-10.28, -8.13, 34.03], [-3.89, -5.96, 32.32], [-9.0, -6.01, 30.65], [-10.24, -8.13, 28.93], [-3.91, -5.82, 27.34], [-8.97, -10.3, 53.54], [-6.43, -10.3, 51.83], [-7.7, -8.13, 50.14], [-9.0, -10.3, 48.48], [-6.46, -10.3, 46.78], [-7.71, -8.13, 43.78], [-5.17, -8.13, 42.07], [-6.45, -10.3, 40.4], [-7.72, -8.13, 38.73], [-5.18, -8.13, 37.03], [-6.43, -10.3, 34.03], [-7.74, -8.13, 32.32], [-5.2, -8.11, 30.67], [-6.46, -10.28, 29.01], [-7.75, -8.2, 27.24], [-5.12, -3.78, 53.54], [-2.59, -3.78, 51.83], [-3.86, -1.61, 50.14], [-5.16, -3.78, 48.48], [-2.61, -3.78, 46.78], [-3.87, -1.61, 43.78], [-1.33, -1.61, 42.07], [-2.6, -3.78, 40.4], [-3.88, -1.61, 38.73], [-1.33, -1.61, 37.03], [-2.59, -3.78, 34.03], [-3.89, -1.61, 32.32], [-1.32, -1.59, 30.72], [-2.56, -3.75, 29.04], [-3.9, -1.64, 27.37], [-1.28, -1.61, 53.54], [-6.43, -1.61, 51.83], [-3.86, -10.3, 50.14], [-1.32, -1.61, 48.48], [-6.46, -1.61, 46.78], [-3.87, -10.3, 43.78], [-9.02, -10.3, 42.07], [-6.45, -1.61, 40.4], [-3.88, -10.3, 38.73], [-9.02, -10.3, 37.03], [-6.43, -1.61, 34.03], [-3.89, -10.3, 32.32], [-9.04, -10.29, 30.59], [-6.44, -1.63, 28.94], [-3.92, -10.26, 27.2], [-8.97, -5.96, 53.54], [-6.43, -5.95, 51.83], [-7.7, -3.78, 50.14], [-9.0, -5.96, 48.48], [-6.46, -5.96, 46.78], [-7.71, -3.78, 43.78], [-5.17, -3.78, 42.07], [-6.45, -5.96, 40.4], [-7.72, -3.78, 38.73], [-5.18, -3.78, 37.03], [-6.43, -5.96, 34.03], [-7.74, -3.78, 32.32], [-5.24, -3.77, 30.63], [-6.48, -5.95, 28.96], [-7.79, -3.82, 27.2]], "relaxed_positions_A": [[-5.77, -3.1, 7.54], [-7.69, -4.23, 6.94], [-7.69, -5.43, 8.99], [-5.77, -1.36, 9.08], [-5.76, -2.73, 11.01], [-7.69, -4.1, 10.97], [-7.69, -5.43, 12.91], [-5.76, -1.36, 12.91], [-5.76, -2.72, 14.83], [-7.69, -4.08, 14.83], [-7.69, -5.43, 16.75], [-5.76, -1.36, 16.75], [-5.76, -2.72, 18.67], [-7.69, -4.08, 18.67], [-7.69, -5.45, 20.57], [-5.77, -1.37, 20.6], [-5.77, -2.7, 22.56], [-7.69, -4.07, 22.5], [-7.69, -5.77, 24.07], [-5.78, -1.51, 24.59], [-1.93, -3.1, 7.54], [-3.85, -4.23, 6.94], [-3.84, -5.43, 8.99], [-1.92, -1.36, 9.08], [-1.92, -2.73, 11.01], [-3.84, -4.1, 10.97], [-3.84, -5.43, 12.91], [-1.92, -1.36, 12.91], [-1.92, -2.72, 14.83], [-3.84, -4.08, 14.83], [-3.84, -5.43, 16.75], [-1.92, -1.36, 16.75], [-1.92, -2.72, 18.67], [-3.84, -4.08, 18.67], [-3.84, -5.44, 20.58], [-1.92, -1.38, 20.6], [-1.92, -2.71, 22.57], [-3.85, -4.06, 22.51], [-3.85, -5.78, 24.07], [-1.93, -1.51, 24.6], [-5.77, -8.53, 7.54], [-7.69, -9.67, 6.94], [-7.69, -10.87, 8.99], [-5.77, -6.79, 9.08], [-5.76, -8.17, 11.01], [-7.69, -9.53, 10.97], [-3.84, 0.0, 12.91], [-5.76, -6.79, 12.91], [-5.76, -8.15, 14.83], [-7.69, -9.51, 14.83], [-3.84, 0.0, 16.75], [-5.76, -6.79, 16.75], [-5.76, -8.15, 18.67], [-7.69, -9.51, 18.67], [-3.84, -0.02, 20.56], [-5.77, -6.81, 20.6], [-5.78, -8.14, 22.56], [-7.69, -9.51, 22.49], [-3.85, -0.36, 24.02], [-5.78, -6.95, 24.59], [-9.61, -8.53, 7.54], [-3.85, -9.67, 6.94], [-3.84, -10.87, 8.99], [-9.61, -6.79, 9.08], [-9.61, -8.17, 11.01], [-3.84, -9.53, 10.97], [0.0, 0.0, 12.91], [-9.61, -6.79, 12.91], [-9.61, -8.15, 14.83], [-3.84, -9.51, 14.83], [0.0, 0.0, 16.75], [-9.61, -6.79, 16.75], [-9.61, -8.15, 18.67], [-3.84, -9.51, 18.67], [-7.69, -0.0, 20.59], [-9.61, -6.81, 20.6], [-9.61, -8.14, 22.56], [-3.85, -9.5, 22.52], [-7.7, -0.3, 24.15], [-9.61, -6.94, 24.59], [-5.12, -8.13, 53.6], [-10.27, -8.12, 51.89], [-3.86, -5.95, 50.21], [-5.16, -8.13, 48.55], [-10.3, -8.13, 46.84], [-3.87, -5.95, 43.84], [-9.01, -5.95, 42.13], [-10.29, -8.13, 40.47], [-3.88, -5.95, 38.8], [-9.02, -5.95, 37.09], [-10.27, -8.13, 34.09], [-3.89, -5.95, 32.38], [-9.0, -6.01, 30.71], [-10.24, -8.13, 29.01], [-3.9, -5.85, 27.39], [-8.96, -10.3, 53.6], [-6.43, -10.3, 51.89], [-7.7, -8.13, 50.21], [-9.0, -10.3, 48.55], [-6.45, -10.3, 46.84], [-7.71, -8.13, 43.84], [-5.17, -8.13, 42.13], [-6.44, -10.3, 40.47], [-7.72, -8.13, 38.8], [-5.17, -8.13, 37.09], [-6.43, -10.3, 34.09], [-7.73, -8.13, 32.38], [-5.17, -8.1, 30.72], [-6.43, -10.28, 29.06], [-7.74, -8.2, 27.31], [-5.12, -3.78, 53.6], [-2.58, -3.78, 51.89], [-3.86, -1.6, 50.21], [-5.16, -3.78, 48.55], [-2.61, -3.78, 46.84], [-3.87, -1.6, 43.84], [-1.33, -1.6, 42.13], [-2.6, -3.78, 40.47], [-3.88, -1.6, 38.8], [-1.33, -1.6, 37.09], [-2.59, -3.78, 34.09], [-3.89, -1.6, 32.38], [-1.29, -1.59, 30.76], [-2.55, -3.76, 29.09], [-3.88, -1.63, 27.44], [-1.28, -1.61, 53.6], [-6.43, -1.6, 51.89], [-3.86, -10.3, 50.21], [-1.31, -1.6, 48.55], [-6.45, -1.6, 46.84], [-3.87, -10.3, 43.84], [-9.01, -10.3, 42.13], [-6.44, -1.6, 40.47], [-3.88, -10.3, 38.8], [-9.02, -10.3, 37.09], [-6.43, -1.6, 34.09], [-3.89, -10.3, 32.38], [-9.05, -10.3, 30.66], [-6.44, -1.61, 29.01], [-3.92, -10.26, 27.26], [-8.96, -5.95, 53.6], [-6.43, -5.95, 51.89], [-7.7, -3.78, 50.21], [-9.0, -5.95, 48.55], [-6.45, -5.95, 46.84], [-7.71, -3.78, 43.84], [-5.17, -3.78, 42.13], [-6.44, -5.95, 40.47], [-7.72, -3.78, 38.8], [-5.17, -3.78, 37.09], [-6.43, -5.95, 34.09], [-7.73, -3.78, 32.38], [-5.24, -3.76, 30.68], [-6.47, -5.94, 29.02], [-7.78, -3.81, 27.26]], "largest_force_eV_per_A": 0.028}, "notes_on_the_results": {"warnings": ["Spin–orbit coupling may close or invert Bi₂Te₂S's gap, so its edges may be out by a few tenths of an eV.", "The comparison with measurements had no search of the whole zone, and took every spin–orbit shift from r²SCAN, so it doesn't test how the edges of Bi₂Te₂S are found here."]}, "run_times": ["structure search with the learned potential PET-MAD and D3 (155 atoms): 304 s on 16 vCPUs (AMD EPYC).", "r²SCAN+rVV10 potentials and edges of a bulk crystal in our DFT code, 2 runs (2 to 5 atoms): 3 to 14 s each on 16 vCPUs (AMD EPYC).", "HSE06 band edges of a bulk crystal in our DFT code, 2 runs (2 to 5 atoms): 8 to 16 s each on 16 vCPUs (AMD EPYC, Intel Xeon).", "r²SCAN+rVV10 relaxation of a slab in our DFT code, 3 runs (75 to 155 atoms): 24 to 306 s each on 16 vCPUs (AMD EPYC, Intel Xeon).", "r²SCAN+rVV10 single point of a slab in our DFT code, 3 runs (75 to 155 atoms): 33 to 268 s each on 16 vCPUs (AMD EPYC).", "HSE06 band edges of GaP, at listed points and over the zone, in our DFT code (2 atoms): 10 s on 16 vCPUs (AMD EPYC).", "HSE06 band edges of Bi₂Te₂S, at listed points and over the zone, in our DFT code (5 atoms): 21 s on 16 vCPUs (Intel Xeon).", "HSE06 band edges of Bi₂Te₂S over the zone, without and with spin–orbit coupling, each started from r²SCAN, in our DFT code (5 atoms): 418 s on 16 vCPUs (Intel Xeon)."]}